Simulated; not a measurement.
{"material": "Pnma MoO₃(100) on F-43m AlAs(110)", "family": "junctions of semiconductors and insulators", "design": {"substrate": "AlAs", "film": "MoO3", "fit": 1}, "method": "One abrupt interface between two stoichiometric slabs in vacuum, at 0 K, with the film strained to the substrate. Indices are on the axes of each space group's standard setting. Each crystal was relaxed beforehand in r²SCAN+rVV10 in VASP. The learned potential PET-MAD ranked its faces and endings, and with D3 chose the arrangement, and but for magnetic metals and some other magnets set the film's thinning and inner displacements and each slab's far face, which DFT holds as they are. r²SCAN+rVV10 in our DFT code (PAW, 480 eV, dipole correction) relaxed up to 6 Å on each side of the interface, and the same atoms of each slab alone, for up to three pairs of endings. The values are those of the pair with the highest work of separation less the cost of its two cuts, which is the potential's less what the bare slabs gain in DFT. Band edges are those of the unstrained bulk crystals in HSE06, plus any spin–orbit shift from r²SCAN in VASP, lined up by the atoms' potentials in each slab's middle, and followed to the interface along any field there.", "check_against_measurements": {"summary": "The valence offsets were compared with published measurements on 103 pairs, whatever face was measured, and the conduction offsets on 40, many of them derived from measured gaps. They were 0.91 and 0.93 eV off (root mean square). Half of the valence offsets were within 0.38 eV, but 19 missed by over 1 eV, and the worst by 3.9 eV. Sorted afterwards, those with a face that is said to be made neutral by a partly filled plane, or with a warning of a field, did no better than predicting no change, and those with a gap of over 6 eV were about 1.2 eV off. The work and the dipole are unchecked. About a fifth of the library was added after this comparison: most of its magnets, ordered alloys and semimetals, every crystal of over 24 atoms, and those with Pr, Nd or a noble gas.", "properties": {"valence offset": {"bar": "missed, with a mean error in a change of 0.92 eV, against a bar of 0.35 and 1.76 for predicting no change", "least_change_taken_as_resolved": "0.95 eV"}, "conduction offset": {"bar": "missed, with a mean error in a change of 0.70 eV, against a bar of 0.35 and 1.42 for predicting no change", "least_change_taken_as_resolved": "0.95 eV"}}}, "known_limit": "Our DFT code often warns that a k-mesh, which is shifted off Γ, lacks the crystal's symmetry. For 107 bulk crystals with that warning, the HSE06 gaps were within 0.1 eV of VASP's. Its effect on the slabs is untested.", "warnings": ["Nothing tests how far the two crystals would react in time, or whether this interface could be grown. Other faces, endings or oxygen contents can give very different values."], "caution": "Some of these results are doubtful; see the notes after them.", "substrate": {"formula": "AlAs", "space_group": "F-43m", "lattice_lengths_A": [5.667, 5.667, 5.667], "face": "(110)", "cells_in_the_ending": 1, "outer_planes_before_relaxing": "AlAs, AlAs at 2.0 Å", "on_the_relaxed_bare_face": "each element's outermost atom lies at a depth of 0.0 Å for As and 0.7 Å for Al", "hse06_gap_eV": 1.98, "r2scan_rvv10_gap_without_spin_orbit_coupling_eV": 1.76, "spin_orbit_coupling_included": true, "bare_ionisation_energy_eV": 5.74, "bare_electron_affinity_eV": 3.76}, "film": {"formula": "MoO3", "space_group": "Pnma", "lattice_lengths_A": [13.616, 3.687, 3.901], "face": "(100)", "cells_in_the_ending": 1, "outer_planes_before_relaxing": "O, MoO at 1.8 Å, O at 2.2 Å", "on_the_relaxed_bare_face": "each element's outermost atom lies at a depth of 0.0 Å for O and 1.6 Å for Mo", "note": "The lattice lengths are the unstrained crystal's, and the bare levels the strained film's.", "hse06_gap_eV": 3.2, "r2scan_rvv10_gap_without_spin_orbit_coupling_eV": 2.25, "spin_orbit_coupling_included": true, "bare_ionisation_energy_eV": 9.55, "bare_electron_affinity_eV": 6.35}, "fit": "3 cells of MoO₃(100) on 2 of AlAs(110), with [001] along [1-10], in 45.4 Å² and 108 atoms; the film is strained by +2.7% and +2.5% in the plane and −2.5% along its normal", "values": {"valence_offset_eV": -2.83, "conduction_offset_eV": -1.61, "work_of_separation_J_per_m2": 0.79, "shortest_distance_across_A": 1.79, "interface_dipole_eV": 0.98, "alignment": "staggered (type II), with the lower conduction edge in MoO₃ and the higher valence edge in AlAs"}, "standard_errors": {"valence_offset_eV": 0.2, "conduction_offset_eV": 0.2, "interface_dipole_eV": 0.2}, "definitions": {"valence_offset_eV": "The film's valence edge less the substrate's.", "conduction_offset_eV": "The film's conduction edge less the substrate's.", "work_of_separation_J_per_m2": "The energy to part the interface into two relaxed slabs, with the film still strained.", "shortest_distance_across_A": "The shortest distance between an atom of the substrate and one of the film.", "interface_dipole_eV": "How far joining raises the film's levels against the substrate's, from where a common vacuum level puts them.", "standard_errors": "Rough allowances for tied endings, a field in a slab, charge in r²SCAN's bands or a semimetal's gap on the k-mesh. They aren't statistical, and leave out the method's own error."}, "search": ["the learned potential PET-MAD, with D3's dispersion, relaxed 32 placings, and has a work of separation of 0.92 J/m² for this one", "AlAs ends, before relaxing and in one cell of its face, in AlAs, AlAs at 2.0 Å", "MoO₃ ends, before relaxing and in one cell of its face, in O, MoO at 1.8 Å, O at 2.2 Å"], "other_endings": [], "bonding": "shortest distance across 1.79 Å (O–Al, the film's atom first); contacts within 1.17 times their covalent radii and 0.7 Å of both atoms' shortest: O–Al 4.4 per nm² at 1.79–1.83 Å", "structure": {"cell_A": [[4.007, 0.0, 0.0], [0.0, 11.334, 0.0], [0.0, 0.0, 50.4]], "symbols": "Al As Al As Al As Al As Al As Al As Al As Al As Al As Al As Al As Al As Al As Al As Al As Al As Al As Al As O Mo O O O O Mo O O Mo O O O O Mo O O Mo O O O O Mo O O Mo O O O O Mo O O Mo O O O O Mo O O Mo O O O O Mo O O Mo O O O O Mo O O Mo O O O O Mo O O Mo O O O O Mo O", "substrate_atoms": 36, "positions_from_the_learned_potential_A": [[4.0, 10.91, 7.31], [2.0, 4.08, 6.63], [2.0, 2.85, 8.75], [4.01, 1.43, 8.87], [0.0, 11.32, 10.87], [2.0, 4.22, 10.83], [2.0, 2.83, 12.85], [0.0, 1.42, 12.85], [0.0, 0.0, 14.86], [2.0, 4.25, 14.86], [2.0, 2.83, 16.86], [0.0, 1.42, 16.86], [0.0, 11.28, 18.84], [2.0, 4.32, 18.8], [2.0, 2.88, 20.79], [4.01, 1.47, 20.72], [0.01, 0.23, 22.81], [2.0, 3.89, 22.92], [4.0, 5.24, 7.31], [2.0, 9.75, 6.63], [2.0, 8.52, 8.75], [4.01, 7.09, 8.87], [0.0, 5.65, 10.87], [2.0, 9.89, 10.83], [2.0, 8.5, 12.85], [0.0, 7.08, 12.85], [0.0, 5.67, 14.86], [2.0, 9.92, 14.86], [2.0, 8.5, 16.86], [0.0, 7.08, 16.86], [0.0, 5.73, 18.92], [2.0, 9.86, 18.88], [2.01, 8.49, 20.98], [0.0, 7.06, 21.02], [4.0, 5.22, 22.74], [2.01, 10.22, 22.69], [0.16, 3.42, 43.77], [0.4, 3.43, 42.12], [2.12, 3.42, 41.95], [0.08, 1.53, 41.62], [0.02, 3.42, 39.84], [2.0, 1.53, 39.54], [3.72, 1.53, 39.36], [3.93, 1.53, 37.7], [1.93, 3.42, 37.14], [1.72, 3.42, 35.47], [4.0, 3.45, 35.29], [2.03, 1.54, 34.98], [2.09, 3.42, 33.21], [0.12, 1.5, 32.9], [2.4, 1.55, 32.72], [2.19, 1.56, 31.06], [0.19, 3.44, 30.5], [0.39, 3.43, 28.85], [2.12, 3.43, 28.62], [0.08, 1.59, 28.21], [0.02, 3.44, 26.31], [2.01, 1.56, 26.16], [3.72, 1.55, 26.07], [3.99, 1.2, 24.33], [0.16, 10.98, 43.77], [0.4, 10.98, 42.12], [2.12, 10.98, 41.95], [0.08, 9.09, 41.62], [0.02, 10.98, 39.84], [2.0, 9.09, 39.54], [3.72, 9.09, 39.36], [3.93, 9.09, 37.7], [1.93, 10.98, 37.14], [1.72, 10.98, 35.47], [4.0, 11.01, 35.29], [2.03, 9.1, 34.98], [2.09, 10.98, 33.21], [0.12, 9.06, 32.9], [2.4, 9.11, 32.72], [2.19, 9.11, 31.06], [0.19, 11.0, 30.5], [0.4, 11.0, 28.85], [2.13, 11.05, 28.65], [0.11, 9.12, 28.38], [0.03, 11.01, 26.58], [1.97, 9.12, 26.3], [3.7, 9.11, 26.17], [3.95, 8.93, 24.51], [0.16, 7.2, 43.77], [0.4, 7.2, 42.12], [2.12, 7.2, 41.95], [0.08, 5.31, 41.62], [0.02, 7.2, 39.84], [2.0, 5.31, 39.54], [3.72, 5.31, 39.36], [3.93, 5.31, 37.7], [1.93, 7.2, 37.14], [1.72, 7.2, 35.47], [4.0, 7.23, 35.29], [2.03, 5.32, 34.98], [2.09, 7.2, 33.21], [0.12, 5.28, 32.9], [2.4, 5.33, 32.72], [2.19, 5.34, 31.06], [0.19, 7.22, 30.5], [0.43, 7.24, 28.86], [2.15, 7.19, 28.68], [0.09, 5.29, 28.27], [0.01, 7.23, 26.7], [1.99, 5.33, 26.26], [3.7, 5.38, 26.18], [3.97, 5.77, 24.48]], "relaxed_positions_A": [[4.0, 10.91, 7.31], [2.0, 4.08, 6.63], [2.0, 2.85, 8.75], [4.01, 1.43, 8.87], [0.0, 11.32, 10.87], [2.0, 4.22, 10.83], [2.0, 2.83, 12.85], [0.0, 1.42, 12.85], [0.0, 0.0, 14.86], [2.0, 4.25, 14.86], [2.0, 2.83, 16.86], [0.0, 1.42, 16.86], [-0.0, 11.27, 18.83], [2.0, 4.32, 18.82], [1.99, 2.89, 20.81], [3.99, 1.47, 20.7], [0.0, 0.31, 22.88], [1.99, 3.88, 22.96], [4.0, 5.24, 7.31], [2.0, 9.75, 6.63], [2.0, 8.52, 8.75], [4.01, 7.09, 8.87], [0.0, 5.65, 10.87], [2.0, 9.89, 10.83], [2.0, 8.5, 12.85], [0.0, 7.08, 12.85], [0.0, 5.67, 14.86], [2.0, 9.92, 14.86], [2.0, 8.5, 16.86], [0.0, 7.08, 16.86], [-0.0, 5.75, 18.93], [2.0, 9.86, 18.88], [2.0, 8.54, 20.98], [-0.01, 7.09, 21.06], [3.99, 5.24, 22.76], [2.0, 10.33, 22.69], [0.18, 3.44, 43.81], [0.41, 3.45, 42.16], [2.14, 3.45, 41.99], [0.1, 1.56, 41.66], [0.03, 3.44, 39.88], [2.01, 1.56, 39.58], [3.73, 1.55, 39.4], [3.95, 1.55, 37.73], [1.94, 3.44, 37.18], [1.73, 3.45, 35.51], [4.01, 3.48, 35.33], [2.04, 1.57, 35.02], [2.1, 3.45, 33.25], [0.13, 1.53, 32.94], [2.42, 1.57, 32.76], [2.2, 1.58, 31.1], [0.2, 3.47, 30.54], [0.41, 3.47, 28.88], [2.15, 3.45, 28.69], [0.12, 1.6, 28.29], [0.03, 3.47, 26.5], [2.03, 1.61, 26.2], [3.76, 1.57, 26.14], [4.0, 1.27, 24.39], [0.18, 11.0, 43.81], [0.41, 11.01, 42.16], [2.14, 11.0, 41.99], [0.1, 9.11, 41.66], [0.03, 11.0, 39.88], [2.01, 9.11, 39.58], [3.73, 9.11, 39.4], [3.95, 9.11, 37.73], [1.94, 11.0, 37.18], [1.73, 11.0, 35.51], [4.01, 11.03, 35.33], [2.04, 9.12, 35.02], [2.1, 11.0, 33.25], [0.13, 9.08, 32.94], [2.42, 9.13, 32.76], [2.2, 9.14, 31.1], [0.2, 11.02, 30.54], [0.43, 11.03, 28.88], [2.16, 11.08, 28.72], [0.17, 9.15, 28.44], [0.01, 11.04, 26.65], [2.02, 9.16, 26.33], [3.79, 9.12, 26.18], [3.98, 8.95, 24.52], [0.18, 7.22, 43.81], [0.41, 7.23, 42.16], [2.14, 7.23, 41.99], [0.1, 5.33, 41.66], [0.03, 7.22, 39.88], [2.01, 5.33, 39.58], [3.73, 5.33, 39.4], [3.95, 5.33, 37.73], [1.94, 7.22, 37.18], [1.73, 7.23, 35.51], [4.01, 7.26, 35.33], [2.04, 5.34, 35.02], [2.1, 7.22, 33.25], [0.13, 5.31, 32.94], [2.42, 5.35, 32.76], [2.2, 5.36, 31.1], [0.2, 7.25, 30.54], [0.44, 7.26, 28.89], [2.17, 7.23, 28.74], [0.14, 5.33, 28.35], [-0.01, 7.25, 26.75], [2.03, 5.34, 26.28], [3.78, 5.4, 26.21], [4.0, 5.77, 24.5]], "largest_force_eV_per_A": 0.069}, "notes_on_the_results": {"warnings": ["In r²SCAN's narrower gaps the two crystals' bands overlap, so charge that passes between them may make the offsets too small."]}, "run_times": ["structure search with the learned potential PET-MAD and D3 (108 atoms): 218 s on 16 vCPUs (AMD EPYC).", "r²SCAN+rVV10 potentials and edges of a bulk crystal in our DFT code, 2 runs (2 to 16 atoms): 4 to 6 s each on 16 vCPUs (AMD EPYC).", "HSE06 band edges of a bulk crystal in our DFT code, 2 runs (2 to 16 atoms): 6 to 13 s each on 16 vCPUs (AMD EPYC, Intel Xeon).", "r²SCAN+rVV10 relaxation of a slab in our DFT code, 3 runs (36 to 108 atoms): 31 to 750 s each on 16 vCPUs (Intel Xeon).", "r²SCAN+rVV10 single point of a slab in our DFT code, 3 runs (36 to 108 atoms): 15 to 117 s each on 16 vCPUs (AMD EPYC, Intel Xeon)."]}